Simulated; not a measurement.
{"formula": "BaAu2F12", "space_group": "P1", "property": "Bader charges", "method": {"name": "r²SCAN+rVV10, with Bader's analysis of the density", "program": "our DFT code", "known_error": "In our tests on over 100 crystals, our DFT code's and VASP's mean charges of an element differed by 0.01 e in the median, and by about 0.3 e at most, in perchlorates, where our DFT code's match a calculation with all the electrons."}, "notes": ["Sites are numbered by element in the order of the structure's list, and are given only where an element's atoms differ by 0.05 e or more.", "A Bader charge is not an oxidation state: in a salt it's usually smaller, and in an alloy it also counts how the atoms share the space.", "Our own script averages the atoms' charges, and gives any maximum of the density on a bond between two like atoms of a non-metal or metalloid to those atoms.", "The values leave out spin–orbit coupling.", "The remaining notes are on the crystal's structure and ground state.", "In our tests on compounds of Rh, Ir, Pd, Pt or Au with oxygen or a halogen, the gap in r²SCAN+rVV10 was typically 30 to 50% narrower than HSE06's, which may itself be too wide."], "caution": "The crystal's structure or ground state is in some doubt; see the notes after the results.", "structure": {"cell": {"a": 4.939, "b": 5.432, "c": 9.7, "alpha": 89.68, "beta": 104.31, "gamma": 116.94}, "sites": [["Ba", "1a", 0, 0, 0], ["Au", "1a", 0.4324, 0.3337, 0.7429], ["Au", "1a", 0.9675, 0.4584, 0.259], ["F", "1a", -0.0115, 0.1108, 0.7142], ["F", "1a", 0.0882, 0.5475, 0.0807], ["F", "1a", 0.189, 0.2432, 0.2854], ["F", "1a", 0.3264, 0.7817, 0.3604], ["F", "1a", 0.3881, 0.6181, 0.6447], ["F", "1a", 0.4148, 0.1568, 0.5731], ["F", "1a", 0.4473, 0.5063, 0.9227], ["F", "1a", 0.4794, 0.0489, 0.8546], ["F", "1a", 0.6059, 0.1259, 0.1446], ["F", "1a", 0.7452, 0.6728, 0.2147], ["F", "1a", 0.8368, 0.3599, 0.4259], ["F", "1a", 0.8805, 0.5633, 0.7887]], "relaxed_in": "r²SCAN+rVV10", "starting_structure": "a guess, made by putting other elements into another crystal's structure, and relaxing or resizing it with learned potentials"}, "values": {"mean_charges_e": {"Ba": 1.78, "Au": 2.19, "F": -0.51}, "charges_of_unlike_sites_e": {"F1": -0.51, "F2": -0.6, "F3": -0.51, "F4": -0.43, "F5": -0.43, "F6": -0.41, "F7": -0.6, "F8": -0.6, "F9": -0.6, "F10": -0.53, "F11": -0.42, "F12": -0.53}, "mean_basin_volumes_Å3": {"Ba": 23.0, "Au": 11.3, "F": 14.1}}, "ground_state": {"method": "r²SCAN+rVV10", "program": "our DFT code", "energy_above_hull_meV_per_atom": 0, "magnetic_order": "none"}, "notes_on_the_results": {"notes": ["The basins leave out 4% of the cell, where the density is under 0.001 electrons per bohr³.", "The remaining notes are on the crystal's structure and ground state.", "Only estimates put some other structures of this formula higher, so one may still be lower. They rest partly on a stored DFT result in our DFT code's r²SCAN, shifted by a fit to the scale of our DFT code's r²SCAN+rVV10, and partly on structures that a learned potential relaxed, and DFT didn't."]}, "run_times": {"this_property": ["Our DFT code, r²SCAN+rVV10 single point with Bader charges (15 atoms, 168 k-points): 14 s on 16 vCPUs (AMD EPYC)."]}}